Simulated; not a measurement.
{"formula": "ScTiNi", "space_group": "Pnma", "property": "Bader charges", "method": {"name": "r²SCAN, with Bader's analysis of the density", "program": "our DFT code", "known_error": "In our tests on over 100 crystals, our DFT code's and VASP's mean charges of an element differed by 0.01 e in the median, and by about 0.3 e at most, in perchlorates, where our DFT code's match a calculation with all the electrons."}, "notes": ["A Bader charge is not an oxidation state: in a salt it's usually smaller, and in an alloy it also counts how the atoms share the space.", "Our own script averages the atoms' charges, and gives any maximum of the density on a bond between two like atoms of a non-metal or metalloid to those atoms.", "Electrons between the atoms, as in an electride, count as an atom's unless the density has a maximum there."], "caution": "The crystal's structure or ground state is in some doubt; see the notes after the results.", "values": {"mean_charges_e": {"Sc": 1.44, "Ti": 1.02, "Ni": -2.46}, "mean_basin_volumes_Å3": {"Sc": 11.9, "Ti": 12.7, "Ni": 25.6}}, "structure": {"cell": {"a": 6.275, "b": 4.335, "c": 7.378}, "sites": [["Sc", "4c", 0.0196, 0.25, 0.1786], ["Ti", "4c", 0.1429, 0.25, 0.5826], ["Ni", "4c", 0.2711, 0.25, 0.9058]], "relaxed_in": "r²SCAN", "starting_structure": "a guess, made by putting other elements into another crystal's structure, and relaxing or resizing it with learned potentials"}, "ground_state": {"method": "r²SCAN", "program": "our DFT code", "energy_above_hull_meV_per_atom": 0, "magnetic_order": "none"}, "notes_on_the_results": {"notes": ["The remaining notes are on the crystal's structure and ground state.", "Learned potentials relaxed some other structures of this formula and put them higher, and DFT didn't calculate them, so one may still be lower."]}, "run_times": {"this_property": ["Our DFT code, r²SCAN single point with Bader charges (12 atoms, 450 k-points): 19 s on 16 vCPUs (AMD EPYC)."]}}